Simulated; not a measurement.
{"reaction": "WH2Cp2 + Al(N(CH3)2)3 → WH(N(CH3)2)Cp2 + AlH(N(CH3)2)2", "what": "Exchange of ligands in the gas: H on W changes places with N(CH3)2 on the Al of Al(N(CH3)2)3.", "abbreviations": {"Cp": "cyclopentadienyl, C5H5"}, "about": "One reaction of two uncharged molecules in the gas. The first is a precursor for atomic layer or chemical vapour deposition, a fragment of one or the product of its earlier exchanges, and the other a co-reactant, etchant, by-product or radical that it may meet. Such reactions run where doses overlap, and are only analogues of those on a surface. The reaction was listed by rule, so the same pair may react faster in another way, and its molecules may never have been made. Each is taken as a monomer, though some, such as BH3 and many of Al's, dimerise. Formulas show which atoms are joined, and no multiple bonds.", "method": {"program": "PySCF 2.15.1, in Gaussian basis sets with density fitting. Elements beyond Kr have scalar-relativistic core potentials, and lighter ones no relativity.", "search": "The learned potential OrbMol-v2 searched each molecule's shapes, conformers and spins. It sought the path from random guesses with the bonds half made, and by drawing the free molecules together, and followed each saddle down on both sides. Isomers of one complex are taken to interconvert freely.", "structures": "The lowest few forms of each molecule and the lowest path's saddles were relaxed in ωB97X-D3(BJ), in def2-TZVP with def2-SVP on C and H. So were that path's intermediates, and the reactants' complex and the deepest one where the potential binds them by over 34 kJ/mol, in one whole spin. That functional also gave the harmonic vibrations (by finite differences), the dipoles, the Mayer bond orders and the Hirshfeld charges, whose free atoms are spherical, spin-restricted Hartree–Fock ones.", "energies": "Single points on those structures in def2-TZVPD, with no counterpoise correction. ωB97M-V is the main method, and each molecule has the spin that is lowest in it. Open shells are unrestricted, and so is a singlet saddle, pair's complex or molecule with a partly filled d shell, where ωB97X-D3(BJ) finds that lower. Those states were tested for stability only in that functional, from which the others start. The d⁰ molecules of Cr, Ru and Os were tested too, unless a doubt says otherwise, but are taken as open shells only where all four functionals prefer that by 8 kJ/mol or more, since exact exchange favours it. Other singlet molecules are restricted and untested. r²SCAN has no exact exchange, and usually puts barriers too low. Spin–orbit coupling is left out, but for the levels of free O, OH and halogen atoms, which are from separate first-order PBE0 runs in our DFT code.", "thermal_terms": "Ideal gases at 1 bar, of rigid rotors with unscaled harmonic vibrations, each in one conformer. The entropy of modes under about 100 cm⁻¹ is damped by Grimme's formula. All the methods share these terms.", "rates": "Transition-state theory from the free reactants over each saddle, with Eckart's tunnelling. That is in series with their meeting, as hard spheres 5 Å across, and with the products' parting, by detailed balance with such a meeting (or for a single product, with its falling apart at kT/h). They're forward rates, in the limit of high pressure, with any complex in a steady state. An error of 10 kJ/mol changes one eightfold at 300 °C. The shared entropies' error can be tenfold too, and isn't in the spread."}, "known_errors": ["Against measurements on small molecules, ωB97M-V missed three of our five marks. Its reaction enthalpies are off by 7 kJ/mol on average (8%) in 27 cases with no transition metal, which passed, and by 20 (24%) in 14 with one, which missed. Its 16 rates of abstraction are off threefold on average, which passed. Its 12 other rates are off twentyfold, and their changes between like cases by 106%, which missed. The worst are its only two of transition metals: Ti(NMe2)4 with NH3 is ten million times too slow, for no known reason, and Fe(CO)4 with H2, which changes spin, 20,000 times too fast. Its 20 activation energies are off by 7 kJ/mol (42%), which missed. In that order CCSD(T), which lacks that Ti case, is off by 6%, 16%, elevenfold, eightfold and 21%. Four more cases have no calculated rate. Nearly all the rates are of silanes and germanes, and none is of Mo, W, Ru, Rh or Ir, nor of an exchange between centres, a silylation, an addition to an oxo or a transfer of O.", "In 47 random cases with a rate, most of them small, a separate search from other random starts gave one over ten times higher in 1 (2%), by 300,000 times, and over ten times lower in 2.", "DFT refines only the potential's lowest saddle for a stage, unless that fails. "], "molecules": {"WH2Cp2": {"spin": "singlet", "reacting_bonds": ["W–H 1.70 Å, order 0.90"], "charges_e": ["W +0.17"], "dipole_D": 1.55, "symmetry_number": 2}, "Al(N(CH3)2)3": {"spin": "singlet", "reacting_bonds": ["Al–N 1.78 Å, order 1.11"], "charges_e": ["Al +0.58"], "dipole_D": 0.0, "symmetry_number": 6}, "WH(N(CH3)2)Cp2": {"spin": "singlet", "reacting_bonds": ["W–N 2.06 Å, order 0.94"], "charges_e": ["W +0.32"], "dipole_D": 1.98, "symmetry_number": 1}, "AlH(N(CH3)2)2": {"spin": "singlet", "reacting_bonds": ["Al–H 1.58 Å, order 0.98"], "charges_e": ["Al +0.53"], "dipole_D": 0.94, "symmetry_number": 2}}, "reaction_enthalpy_at_298_K_kJ_mol": {"ωB97M-V": 106.1, "PW6B95-D3(BJ)": 103.2, "PBE0-D3(BJ)": 105.5, "r²SCAN-D4": 103.4, "range": "2.9 kJ/mol, 3% of their mean size", "signs": "agree"}, "of_which_zero_point_kJ_mol": -3.7, "reaction_entropy_at_298_K_J_mol_K": 15.6, "ωB97M-V_reaction_free_energy_at_1_bar_kJ_mol": {"100 °C": 100.1, "200 °C": 98.2, "300 °C": 96.2, "400 °C": 94.1}, "paths": [{"whole_spin": "singlet", "tries": 248, "path": "The lowest found. A lower one may exist.", "stages": [{"saddle_between": "the reactants' complex and the products' complex, by descents in DFT", "imaginary_mode_cm-1": "440i", "enthalpy_over_the_free_reactants_at_298_K_kJ_mol": {"ωB97M-V": 106.8, "PW6B95-D3(BJ)": 89.9, "PBE0-D3(BJ)": 100.9, "r²SCAN-D4": 98.8, "range": "16.9 kJ/mol, 17% of their mean size", "signs": "agree"}, "of_which_zero_point_kJ_mol": 0.8, "entropy_at_298_K_J_mol_K": -206.3, "parting": ["W–H 2.38 Å, order 0.27", "Al–N 1.87 Å, order 0.77"], "forming": ["W–N 2.86 Å, order 0.26", "Al–H 1.62 Å, order 0.69"], "other_bonds_between_the_two": ["W–Al 3.27 Å, order 0.24"], "charge_on_the_first_reactants_atoms_e": 0.36, "structure_Å": "W 0.00 0.00 0.00; C 0.27 -0.23 -2.27; H 1.18 0.06 -2.79; C -0.88 0.59 -2.10; H -0.94 1.64 -2.38; C -1.86 -0.13 -1.37; H -2.84 0.23 -1.09; C -1.32 -1.43 -1.06; H -1.87 -2.25 -0.59; C -0.01 -1.49 -1.64; H 0.63 -2.37 -1.68; C 2.17 -0.21 0.75; H 3.03 0.08 0.15; C 1.51 0.61 1.70; H 1.73 1.66 1.86; C 0.43 -0.11 2.27; H -0.25 0.26 3.03; C 0.39 -1.42 1.66; H -0.27 -2.23 1.96; C 1.48 -1.48 0.73; H 1.80 -2.36 0.18; H 1.29 1.83 -0.81; H -1.40 0.26 0.88; Al 0.55 3.20 -0.37; C 3.13 3.86 0.72; H 3.62 4.70 0.18; H 3.62 3.80 1.72; H 3.39 2.93 0.18; N 1.70 4.00 0.82; C 1.32 5.21 1.51; H 1.67 5.22 2.56; H 0.23 5.32 1.53; H 1.73 6.13 1.03; C -2.29 2.77 0.03; H -2.75 3.73 0.33; H -2.26 2.76 -1.07; H -2.96 1.97 0.38; N -0.95 2.64 0.58; C -1.03 2.79 2.03; H -0.03 2.78 2.48; H -1.64 1.98 2.49; H -1.51 3.75 2.31; C 0.68 3.82 -3.18; H 1.37 4.67 -3.40; H 1.29 2.90 -3.16; H -0.01 3.74 -4.04; N -0.02 3.98 -1.93; C -0.82 5.18 -1.90; H -0.22 6.10 -2.08; H -1.62 5.17 -2.67; H -1.31 5.30 -0.92"}], "lowest_complexes_found": [{"what": "the reactants' complex", "enthalpy_over_the_free_reactants_at_298_K_kJ_mol": {"ωB97M-V": -63.0, "PW6B95-D3(BJ)": -66.5, "PBE0-D3(BJ)": -61.6, "r²SCAN-D4": -50.3, "range": "16.2 kJ/mol, 27% of their mean size", "signs": "agree"}, "entropy_at_298_K_J_mol_K": -176.9, "parting": ["W–H 1.69 Å, order 0.72", "Al–N 1.83 Å, order 1.03"], "forming": ["W–N 3.82 Å, order 0.00", "Al–H 1.90 Å, order 0.20"], "other_bonds_between_the_two": ["W–Al 2.99 Å, order 0.34", "H–Al 2.27 Å, order 0.23"], "charge_on_the_first_reactants_atoms_e": 0.38}]}], "rates": {"°C": [100, 200, 300, 400], "log10_rate_constant_cm3_per_molecule_and_s": {"ωB97M-V": [-32.2, -28.9, -26.8, -25.3], "PW6B95-D3(BJ)": [-29.9, -27.1, -25.3, -23.9], "PBE0-D3(BJ)": [-31.4, -28.3, -26.3, -24.8], "r²SCAN-D4": [-31.1, -28.1, -26.1, -24.6], "range": [2.3, 1.8, 1.5, 1.4]}, "ωB97M-V_log10_chance_per_collision": [-22.5, -19.3, -17.2, -15.7], "ωB97M-V_limited_at_300_°C_by": "a saddle", "ωB97M-V_tunnelling_factor_at_the_highest_saddle": [1.1, 1.0, 1.0, 1.0]}, "run_times": ["search over shapes, conformers and spins, with the learned potential OrbMol-v2, 2 runs (20 to 23 atoms): 103 to 240 s each on 4 vCPUs (AMD EPYC).", "ωB97X-D3(BJ) relaxations and vibrations, and single points in four functionals, in PySCF, 2 runs (20 to 23 atoms): 1,255 to 2,770 s each on 8 vCPUs (Intel Xeon).", "search over shapes, conformers and spins, with the learned potential OrbMol-v2, 2 runs (28 to 31 atoms): 123 to 324 s each on 16 vCPUs (AMD EPYC).", "ωB97X-D3(BJ) relaxations and vibrations, and single points in four functionals, in PySCF, 2 runs (28 to 31 atoms): 1,302 to 4,867 s each on 16 vCPUs (AMD EPYC).", "search for a reaction's path, with the learned potential OrbMol-v2 (51 atoms): 4,117 s on 16 vCPUs (Intel Xeon).", "ωB97X-D3(BJ) saddle search and vibrations, and single points in four functionals, in PySCF (51 atoms): 50,787 s on 32 vCPUs (AMD EPYC).", "ωB97X-D3(BJ) relaxation of a complex, its vibrations, and single points in four functionals, in PySCF (51 atoms): 41,577 s on 32 vCPUs (AMD EPYC).", "search for a reaction's path, with the learned potential OrbMol-v2 (51 atoms): 3,412 s on 32 vCPUs (Intel Xeon)."]}